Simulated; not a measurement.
{"formula": "Eu2GaI", "space_group": "P2_1/m", "property": "magnetic ground state among collinear orders", "method": {"name": "r²SCAN+rVV10", "program": "dft", "known_error": "On compounds whose moments are Eu's in our tests, it told rightly whether a magnet has a net moment or is an antiferromagnet in 40 of 65, gave a net moment to 25 of the 51 antiferromagnets, and gave moments to all 6 that have no magnetic order. Its competing phases and elements may have used any of our builds. Put on one zero, their energies agreed within 0.13 meV per atom in nine of ten, but about one magnetic run in fifty ended in another state."}, "notes": ["The moments are spins alone, and a site's is that within a sphere whose radius is about 0.4 of its atom's shortest bond.", "A label such as Eu1 counts that element's sites, in the structure's order.", "The values with spin–orbit coupling rest on a further run, with no atom moved and the spins started along c. All the others leave it out.", "r²SCAN can make the volume of a compound of divalent Eu 5% too small."], "caution": "Some of these results are doubtful; see the notes after them.", "values": {"magnetic_order": "antiferromagnetic", "kind_of_order_is_decided_in_this_method": true, "net_moment_μB_per_formula_unit": 0.0, "site_moments_μB": {"Eu1": [7.0, -7.0], "Eu2": [6.93, -6.93]}, "with_spin_orbit": {"sizes_of_spin_moments_μB": {"Eu": 6.93}}, "without_it_on_the_same_k_points": {"sizes_of_spin_moments_μB": {"Eu": 6.96}}, "list_of_orders": [{"order": "the ground state's order (spins opposed in none of the Eu1–Eu2 pairs at 4.05 Å, none of the bridged Eu1–Eu2 pairs at 4.12 Å, all of the Eu1–Eu2 pairs at 5.21 Å, none of the Eu2–Eu2 pairs at 6.37 Å and all of the Eu1–Eu2 pairs at 6.78 Å)", "energy_meV_per_magnetic_atom": -6.7}, {"order": "parallel spins", "energy_meV_per_magnetic_atom": 0}, {"order": "spins opposed in none of the Eu1–Eu2 pairs at 4.05 Å, all of the bridged Eu1–Eu2 pairs at 4.12 Å, none of the Eu1–Eu2 pairs at 5.21 Å, all of the Eu2–Eu2 pairs at 6.37 Å and none of the Eu1–Eu2 pairs at 6.78 Å", "energy_meV_per_magnetic_atom": 23}]}, "structure": {"cell": {"a": 6.374, "b": 4.341, "c": 9.113, "beta": 99.63}, "sites": [["Eu", "2e", 0.1558, 0.25, 0.1365], ["Eu", "2e", 0.3014, 0.25, 0.7126], ["Ga", "2e", 0.6164, 0.25, 0.0414], ["I", "2e", 0.7697, 0.25, 0.5807]], "relaxed_in": "r²SCAN+rVV10", "starting_structure": "a guess, made by putting other elements into another crystal's structure, and relaxing or resizing it with learned potentials"}, "ground_state": {"method": "r²SCAN+rVV10", "program": "dft", "energy_above_hull_meV_per_atom": 0}, "notes_on_the_results": {"notes": ["By their coarse meshes of k-points, the list's energies can be several meV off.", "Spins are parallel out to 4.34 Å, and opposed in all of the Eu1–Eu2 pairs at 5.18 Å and in all of the Eu2–Eu2 pairs at 5.43 Å. The pairs that I bridges at over 140° are Eu–I–Eu at 6.76 Å (179°), all opposed.", "This is the lowest state found from 26 collinear starts. The list's distances and energies, per Eu, are from rougher runs with fewer k-points, on the structure relaxed from parallel spins. With the two compared states relaxed and with the full k-points, this state lies 6.4 meV per Eu below parallel spins. The list leaves out further states, from +24 up.", "r²SCAN puts europium's filled 4f states too high, which often closes a gap. In that functional the crystal's electrons nearly fill whole bands, so the real one may well be a semiconductor.", "Spin–orbit coupling takes the ground state's density of states at the Fermi level from 0.48 to 0.85 per eV per atom. So large a change may come from a sharp peak, and is then unreliable.", "r²SCAN+rVV10 can choose the wrong magnetic order in a metal."]}}